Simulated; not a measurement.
{"material": "Fd-3m ZnFe₂O₄(100) on Cmcm Sr₃Sn₂O₇(100)", "family": "junctions of semiconductors and insulators", "design": {"substrate": "Sr3Sn2O7", "film": "ZnFe2O4", "fit": 1}, "method": "One abrupt interface between two stoichiometric slabs in vacuum, at 0 K, with the film strained to the substrate. Indices are on the axes of each space group's standard setting. Each crystal was relaxed beforehand in r²SCAN+rVV10 in VASP. The learned potential PET-MAD ranked its faces and endings, and with D3 chose the arrangement, and but for magnetic metals and some other magnets set the film's thinning and inner displacements and each slab's far face, which DFT holds as they are. r²SCAN+rVV10 in our DFT code (PAW, 480 eV, dipole correction) relaxed up to 6 Å on each side of the interface, and the same atoms of each slab alone, for up to three pairs of endings. The values are those of the pair with the highest work of separation less the cost of its two cuts, which is the potential's less what the bare slabs gain in DFT. Band edges are those of the unstrained bulk crystals in HSE06, plus any spin–orbit shift from r²SCAN in VASP, lined up by the atoms' potentials in each slab's middle, and followed to the interface along any field there.", "check_against_measurements": {"summary": "The valence offsets were compared with published measurements on 103 pairs, whatever face was measured, and the conduction offsets on 40, many of them derived from measured gaps. They were 0.91 and 0.93 eV off (root mean square). Half of the valence offsets were within 0.38 eV, but 19 missed by over 1 eV, and the worst by 3.9 eV. Sorted afterwards, those with a face that is said to be made neutral by a partly filled plane, or with a warning of a field, did no better than predicting no change, and those with a gap of over 6 eV were about 1.2 eV off. The work and the dipole are unchecked. About a fifth of the library was added after this comparison: most of its magnets, ordered alloys and semimetals, every crystal of over 24 atoms, and those with Pr, Nd or a noble gas.", "properties": {"valence offset": {"bar": "missed, with a mean error in a change of 0.92 eV, against a bar of 0.35 and 1.76 for predicting no change", "least_change_taken_as_resolved": "0.95 eV"}, "conduction offset": {"bar": "missed, with a mean error in a change of 0.70 eV, against a bar of 0.35 and 1.42 for predicting no change", "least_change_taken_as_resolved": "0.95 eV"}}}, "known_limit": "Our DFT code often warns that a k-mesh, which is shifted off Γ, lacks the crystal's symmetry. For 107 bulk crystals with that warning, the HSE06 gaps were within 0.1 eV of VASP's. Its effect on the slabs is untested.", "warnings": ["HSE06 can miss a magnet's gap by over 1 eV. It makes those of iron(III)'s and chromium(III)'s oxides too wide, and those of manganese(II)'s compounds too narrow.", "Nothing tests how far the two crystals would react in time, or whether this interface could be grown. Other faces, endings or oxygen contents can give very different values."], "caution": "Some of these results are doubtful; see the notes after them.", "substrate": {"formula": "Sr3Sn2O7", "space_group": "Cmcm", "lattice_lengths_A": [20.533, 5.791, 5.709], "face": "(100)", "cells_in_the_ending": 1, "outer_planes_before_relaxing": "Sr₂O₂, Sn₂O₂ at 1.9 Å, O₂ at 2.3 Å", "on_the_relaxed_bare_face": "each element's outermost atom lies at a depth of 0.0 Å for O, 0.2 Å for Sr and 2.0 Å for Sn", "hse06_gap_eV": 4.13, "r2scan_rvv10_gap_without_spin_orbit_coupling_eV": 3.16, "spin_orbit_coupling_included": true, "bare_ionisation_energy_eV": 5.35, "bare_electron_affinity_eV": 1.22}, "film": {"formula": "ZnFe2O4", "space_group": "Fd-3m", "lattice_lengths_A": [8.375, 8.375, 8.446], "face": "(100)", "cells_in_the_ending": 1, "outer_planes_before_relaxing": "FeO₂, Zn at 1.1 Å, Fe₂O₄ at 2.2 Å (the cut goes through a plane of Fe₂O₄, and leaves it partly filled, with FeO₂)", "on_the_relaxed_bare_face": "each element's outermost atom lies at a depth of 0.0 Å for O, 0.4 Å for Fe and 1.5 Å for Zn", "space_group_note": "The group is that without the spins. The cell was relaxed in a magnetic order of lower symmetry.", "note": "The lattice lengths are the unstrained crystal's, and the bare levels the strained film's.", "hse06_gap_eV": 2.89, "r2scan_rvv10_gap_without_spin_orbit_coupling_eV": 0.92, "spin_orbit_coupling_included": false, "bare_ionisation_energy_eV": 7.81, "bare_electron_affinity_eV": 4.93}, "fit": "1 cell of ZnFe₂O₄(100) on 1 of Sr₃Sn₂O₇(100), with [01-1] along [001], in 33.1 Å² and 125 atoms; the film is strained by −2.5% and −4.1% in the plane and +4.1% along its normal", "values": {"valence_offset_eV": 0.05, "conduction_offset_eV": -1.19, "work_of_separation_J_per_m2": 1.93, "shortest_distance_across_A": 1.8, "interface_dipole_eV": 2.52, "alignment": "between types I and II, as the two valence edges are nearly level"}, "standard_errors": {}, "definitions": {"valence_offset_eV": "The film's valence edge less the substrate's.", "conduction_offset_eV": "The film's conduction edge less the substrate's.", "work_of_separation_J_per_m2": "The energy to part the interface into two relaxed slabs, with the film still strained.", "shortest_distance_across_A": "The shortest distance between an atom of the substrate and one of the film.", "interface_dipole_eV": "How far joining raises the film's levels against the substrate's, from where a common vacuum level puts them."}, "search": ["the learned potential PET-MAD, with D3's dispersion, relaxed 32 placings of 2 pairs of endings, and has a work of separation of 1.62 J/m² for this one", "Sr₃Sn₂O₇ ends, before relaxing and in one cell of its face, in Sr₂O₂, Sn₂O₂ at 1.9 Å, O₂ at 2.3 Å", "ZnFe₂O₄ ends, before relaxing and in one cell of its face, in FeO₂, Zn at 1.1 Å, Fe₂O₄ at 2.2 Å (the cut goes through a plane of Fe₂O₄, and leaves it partly filled, with FeO₂)", "the potential has no spin, and was given Ga in place of Fe"], "other_endings": ["in the same DFT with ZnFe₂O₄ ending in another arrangement of the same planes, which ranks 0.17 J/m² behind: valence offset −0.43 eV, conduction offset −1.67 eV, dipole +2.32 eV and work of separation 1.57 J/m², with a bare ionisation energy of 8.09 eV for ZnFe₂O₄ and Fe–O nearest across (its joined cell's furthest atom, of Fe, moved 0.36 Å; less sure, for next to no gap in the joined cell, states deep in a bare slab's gap and a rearranged bare slab)"], "bonding": "shortest distance across 1.80 Å (Fe–O, the film's atom first); contacts within 1.17 times their covalent radii and 0.7 Å of both atoms' shortest: Fe–O 3.0 per nm² at 1.80 Å, O–Sr 9.1 per nm² at 2.46–2.66 Å", "magnetism": ["bulk ZnFe₂O₄ is antiferromagnetic, with 4.1 µB on Fe, which came lowest from 2 collinear starts in VASP's r²SCAN before it was relaxed, by 27 meV for each magnetic atom; longer and non-collinear orders weren't tried, and the real crystal's may differ", "in our DFT code's spheres, which differ from VASP's, its magnetic atoms nearest the interface have 2.4 µB on Fe, against 3.4 µB on Fe at the bare face; inside the slab they have 3.8 µB on Fe", "ZnFe₂O₄'s cells are counted as magnetic ones, and its slab's moments needn't cancel", "ZnFe₂O₄'s edges leave out spin–orbit coupling", "with spins started as in the bulk, the joined cell has 2.0 µB, and its parts 0.0"], "moments_of_the_structures_atoms_bohr_magnetons": [-0.0, -0.0, 0.0, 0.0, 0.0, -0.0, 0.0, 0.0, 0.0, -0.0, -0.0, -0.0, -0.0, 0.0, -0.0, -0.0, 0.0, -0.0, -0.0, -0.0, 0.0, 0.0, -0.0, -0.0, -0.0, 0.0, 0.0, -0.0, 0.0, 0.0, 0.0, -0.0, -0.0, -0.0, 0.0, -0.0, -0.0, 0.0, 0.0, 0.0, -0.0, -0.0, -0.0, -0.01, -0.0, 0.0, -0.0, -0.09, 0.26, 3.31, 0.4, 0.01, -0.03, 0.14, 3.79, -3.6, -0.11, 0.07, 0.0, -0.15, 0.06, 3.77, -3.82, -0.09, 0.11, -0.0, -0.08, 0.09, 3.8, -3.79, -0.08, 0.07, 0.0, -0.1, 0.1, 3.79, -3.79, -0.11, 0.11, -0.0, -0.07, 0.07, 3.79, -3.79, -0.07, 0.07, 0.0, -0.11, 0.11, 3.79, -3.79, -0.11, 0.11, 0.0, -0.07, 0.07, 3.79, -3.79, -0.07, 0.07, -0.0, -0.11, 0.11, 3.78, -3.79, -0.11, 0.1, 0.0, -0.1, 0.1, 3.84, -3.8, -0.06, 0.16, 0.0, -0.08, 0.11, 3.66, -3.73, 0.02, 0.06, -0.0, -0.26, -2.39, -0.09], "structure": {"cell_A": [[5.709, 0.0, 0.0], [0.0, 5.791, 0.0], [0.0, 0.0, 57.6]], "symbols": "O O Sr Sr O O Sn Sn O O Sr Sr O O O O Sn Sn O O Sr Sr O O O O Sr Sr O O Sn Sn O O Sr Sr O O O O Sn Sn O O Sr Sr O O O Fe O Zn O O Fe Fe O O Zn O O Fe Fe O O Zn O O Fe Fe O O Zn O O Fe Fe O O Zn O O Fe Fe O O Zn O O Fe Fe O O Zn O O Fe Fe O O Zn O O Fe Fe O O Zn O O Fe Fe O O Zn O O Fe Fe O O Zn O Fe O", "substrate_atoms": 48, "positions_from_the_learned_potential_A": [[1.44, 1.78, 6.66], [4.27, 4.01, 6.66], [1.43, 4.23, 6.88], [4.27, 1.55, 6.88], [2.85, 5.78, 8.42], [5.7, 0.0, 8.4], [1.43, 1.44, 8.66], [4.28, 4.35, 8.66], [2.86, 2.89, 8.98], [0.01, 2.9, 8.97], [4.28, 1.47, 10.69], [1.43, 4.32, 10.69], [4.28, 4.74, 10.68], [1.42, 1.05, 10.68], [2.85, 2.9, 12.4], [0.0, 2.9, 12.4], [4.28, 4.35, 12.69], [1.43, 1.44, 12.69], [2.85, 0.0, 12.94], [0.0, 0.0, 12.94], [4.28, 1.51, 14.51], [1.43, 4.28, 14.51], [4.28, 4.03, 14.72], [1.43, 1.76, 14.72], [1.43, 4.65, 16.89], [4.28, 1.14, 16.89], [1.43, 1.39, 17.1], [4.28, 4.41, 17.1], [2.85, 2.9, 18.68], [0.0, 2.9, 18.68], [1.43, 4.34, 18.92], [4.28, 1.45, 18.92], [2.85, 0.0, 19.21], [0.0, 0.0, 19.21], [4.23, 4.37, 20.96], [1.35, 1.45, 20.93], [4.35, 1.83, 20.95], [1.48, 3.95, 20.92], [2.67, 0.2, 22.62], [5.57, 5.6, 22.71], [4.31, 1.46, 22.98], [1.48, 4.34, 22.93], [3.1, 3.17, 23.2], [0.27, 2.71, 23.18], [4.53, 4.4, 24.9], [1.59, 1.36, 24.84], [4.15, 1.13, 24.92], [1.38, 4.73, 25.03], [2.05, 1.11, 50.94], [2.95, 2.5, 50.46], [3.96, 3.92, 50.52], [1.81, 0.01, 49.47], [0.14, 2.47, 48.58], [3.24, 2.37, 48.52], [4.6, 3.93, 48.72], [4.64, 1.09, 48.23], [3.32, 5.41, 48.3], [0.22, 5.39, 48.45], [1.65, 2.42, 47.36], [4.64, 0.85, 46.34], [4.62, 4.0, 46.47], [0.33, 5.27, 46.3], [3.19, 5.29, 46.31], [1.76, 3.97, 46.19], [1.74, 0.83, 46.2], [4.61, 2.48, 45.25], [3.07, 5.37, 44.28], [0.44, 5.23, 44.28], [1.76, 0.96, 44.18], [1.76, 3.85, 44.18], [0.44, 2.33, 44.08], [3.07, 2.48, 44.08], [4.61, 5.3, 43.08], [1.69, 3.73, 42.1], [1.83, 1.07, 42.1], [3.18, 2.4, 42.0], [0.33, 2.4, 42.0], [4.68, 1.07, 41.9], [4.54, 3.73, 41.9], [1.76, 5.3, 40.92], [0.22, 2.48, 39.92], [3.3, 2.33, 39.92], [4.61, 3.85, 39.82], [4.61, 0.96, 39.82], [3.3, 5.23, 39.72], [0.22, 5.37, 39.72], [1.76, 2.4, 38.72], [4.54, 0.84, 37.75], [4.68, 3.97, 37.75], [0.33, 5.3, 37.64], [3.18, 5.3, 37.64], [1.83, 3.97, 37.54], [1.69, 0.84, 37.54], [4.61, 2.41, 36.57], [3.07, 5.37, 35.56], [0.44, 5.23, 35.56], [1.76, 0.96, 35.46], [1.76, 3.85, 35.46], [0.44, 2.33, 35.36], [3.07, 2.48, 35.36], [4.61, 5.3, 34.36], [1.69, 3.73, 33.39], [1.83, 1.07, 33.39], [3.18, 2.4, 33.28], [0.33, 2.4, 33.28], [4.68, 1.07, 33.18], [4.54, 3.73, 33.18], [1.84, 5.3, 32.26], [0.23, 2.39, 31.25], [3.29, 2.39, 31.26], [4.6, 3.85, 31.17], [4.59, 0.96, 31.17], [3.32, 5.3, 30.99], [0.23, 5.32, 31.15], [1.79, 2.34, 30.01], [4.71, 0.82, 29.07], [4.72, 3.97, 29.2], [0.47, 5.32, 29.27], [3.26, 5.27, 28.82], [1.71, 3.96, 28.84], [1.81, 0.77, 28.85], [5.16, 2.41, 28.1], [3.37, 4.73, 27.0], [1.74, 4.01, 26.73], [0.48, 2.74, 26.6]], "relaxed_positions_A": [[1.44, 1.78, 6.66], [4.27, 4.01, 6.66], [1.43, 4.23, 6.88], [4.27, 1.55, 6.88], [2.85, 5.78, 8.42], [5.7, 0.0, 8.4], [1.43, 1.44, 8.66], [4.28, 4.35, 8.66], [2.86, 2.89, 8.98], [0.01, 2.9, 8.97], [4.28, 1.47, 10.69], [1.43, 4.32, 10.69], [4.28, 4.74, 10.68], [1.42, 1.05, 10.68], [2.85, 2.9, 12.4], [0.0, 2.9, 12.4], [4.28, 4.35, 12.69], [1.43, 1.44, 12.69], [2.85, 0.0, 12.94], [0.0, 0.0, 12.94], [4.28, 1.51, 14.51], [1.43, 4.28, 14.51], [4.28, 4.03, 14.72], [1.43, 1.76, 14.72], [1.43, 4.65, 16.89], [4.28, 1.14, 16.89], [1.43, 1.39, 17.1], [4.28, 4.41, 17.1], [2.85, 2.9, 18.68], [0.0, 2.9, 18.68], [1.43, 4.34, 18.92], [4.28, 1.45, 18.92], [2.85, 0.0, 19.21], [0.0, 0.0, 19.21], [4.24, 4.35, 20.95], [1.37, 1.43, 20.94], [4.37, 1.8, 20.97], [1.48, 3.94, 20.92], [2.68, 0.17, 22.66], [5.59, 5.56, 22.76], [4.33, 1.44, 22.99], [1.5, 4.31, 22.92], [3.14, 3.14, 23.18], [0.31, 2.67, 23.21], [4.51, 4.37, 24.91], [1.64, 1.36, 24.92], [4.18, 1.12, 24.94], [1.48, 4.63, 25.05], [2.05, 1.12, 50.98], [2.95, 2.51, 50.5], [3.96, 3.93, 50.56], [1.81, 0.02, 49.52], [0.14, 2.48, 48.62], [3.24, 2.38, 48.56], [4.6, 3.94, 48.76], [4.65, 1.1, 48.28], [3.32, 5.42, 48.34], [0.22, 5.4, 48.49], [1.65, 2.43, 47.4], [4.64, 0.86, 46.39], [4.62, 4.01, 46.52], [0.33, 5.28, 46.34], [3.2, 5.3, 46.35], [1.77, 3.98, 46.23], [1.74, 0.84, 46.24], [4.62, 2.5, 45.29], [3.07, 5.38, 44.32], [0.44, 5.24, 44.32], [1.76, 0.97, 44.22], [1.76, 3.86, 44.22], [0.45, 2.34, 44.12], [3.08, 2.49, 44.12], [4.62, 5.31, 43.12], [1.69, 3.75, 42.15], [1.83, 1.08, 42.15], [3.19, 2.42, 42.04], [0.33, 2.41, 42.04], [4.69, 1.08, 41.94], [4.54, 3.75, 41.94], [1.76, 5.31, 40.97], [0.22, 2.49, 39.96], [3.3, 2.34, 39.96], [4.62, 3.86, 39.87], [4.61, 0.97, 39.86], [3.3, 5.24, 39.76], [0.22, 5.38, 39.76], [1.76, 2.41, 38.76], [4.54, 0.85, 37.79], [4.69, 3.98, 37.79], [0.33, 5.31, 37.68], [3.19, 5.31, 37.68], [1.83, 3.98, 37.58], [1.69, 0.85, 37.58], [4.61, 2.42, 36.61], [3.07, 5.38, 35.61], [0.44, 5.24, 35.61], [1.76, 0.97, 35.51], [1.76, 3.86, 35.51], [0.45, 2.34, 35.41], [3.08, 2.49, 35.4], [4.62, 5.31, 34.4], [1.69, 3.75, 33.43], [1.83, 1.08, 33.43], [3.19, 2.42, 33.33], [0.33, 2.41, 33.33], [4.69, 1.08, 33.22], [4.54, 3.75, 33.22], [1.84, 5.31, 32.29], [0.26, 2.41, 31.26], [3.25, 2.39, 31.28], [4.58, 3.84, 31.15], [4.6, 0.95, 31.17], [3.29, 5.32, 31.01], [0.29, 5.3, 31.12], [1.78, 2.38, 30.01], [4.71, 0.87, 29.07], [4.67, 3.98, 29.17], [0.49, 5.32, 29.22], [3.26, 5.35, 28.74], [1.71, 3.87, 28.68], [1.8, 0.81, 28.87], [5.11, 2.42, 28.08], [3.23, 4.93, 26.93], [1.66, 4.06, 26.74], [0.31, 2.91, 26.55]], "largest_force_eV_per_A": 0.078}, "notes_on_the_results": {"warnings": ["ZnFe₂O₄'s bare levels, and so the dipole, are those of its partly filled plane, and may be far from a real surface's. So may the line-up, where the crystals hardly bond."]}, "run_times": ["structure search with the learned potential PET-MAD and D3 (125 atoms): 536 s on 16 vCPUs (AMD EPYC).", "r²SCAN+rVV10 potentials and edges of a bulk crystal in our DFT code, 2 runs (14 to 24 atoms): 11 to 14 s each on 16 vCPUs (AMD EPYC).", "HSE06 band edges of a bulk crystal in our DFT code (24 atoms): 8 s on 60 vCPUs (AMD EPYC).", "HSE06 band edges of a bulk crystal in our DFT code (14 atoms): 39 s on 16 vCPUs (Intel Xeon).", "r²SCAN+rVV10 relaxation of a slab in our DFT code, 5 runs (48 to 125 atoms): 33 to 2,057 s each on 16 vCPUs (AMD EPYC).", "r²SCAN+rVV10 single point of a slab in our DFT code, 5 runs (48 to 125 atoms): 27 to 430 s each on 16 vCPUs (AMD EPYC)."]}